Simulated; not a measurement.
{"reaction": "Rh(CH2CHCH2)(CO)2 + Zn(C2H5)2 → Rh(C2H5)(CO)2 + Zn(CH2CHCH2)(C2H5)", "what": "Exchange of ligands in the gas: CH2CHCH2 on Rh changes places with C2H5 on the Zn of Zn(C2H5)2.", "abbreviations": {"CH2CHCH2": "allyl"}, "about": "One reaction of two uncharged molecules in the gas. The first is a precursor for atomic layer or chemical vapour deposition, a fragment of one or the product of its earlier exchanges, and the other a co-reactant, etchant, by-product or radical that it may meet. Such reactions run where doses overlap, and are only analogues of those on a surface. The reaction was listed by rule, so the same pair may react faster in another way, and its molecules may never have been made. Each is taken as a monomer, though some, such as BH3 and many of Al's, dimerise. Formulas show which atoms are joined, and no multiple bonds.", "method": {"program": "PySCF 2.15.1, in Gaussian basis sets with density fitting. Elements beyond Kr have scalar-relativistic core potentials, and lighter ones no relativity.", "search": "The learned potential OrbMol-v2 searched each molecule's shapes, conformers and spins. It sought the path from random guesses with the bonds half made, and by drawing the free molecules together, and followed each saddle down on both sides. Isomers of one complex are taken to interconvert freely.", "structures": "The lowest few forms of each molecule and the lowest path's saddles were relaxed in ωB97X-D3(BJ), in def2-TZVP with def2-SVP on C and H. So were that path's intermediates, and the reactants' complex and the deepest one where the potential binds them by over 34 kJ/mol, in one whole spin. That functional also gave the harmonic vibrations (by finite differences), the dipoles, the Mayer bond orders and the Hirshfeld charges, whose free atoms are spherical, spin-restricted Hartree–Fock ones.", "energies": "Single points on those structures in def2-TZVPD, with no counterpoise correction. ωB97M-V is the main method, and each molecule has the spin that is lowest in it. Open shells are unrestricted, and so is a singlet saddle, pair's complex or molecule with a partly filled d shell, where ωB97X-D3(BJ) finds that lower. Those states were tested for stability only in that functional, from which the others start. The d⁰ molecules of Cr, Ru and Os were tested too, unless a doubt says otherwise, but are taken as open shells only where all four functionals prefer that by 8 kJ/mol or more, since exact exchange favours it. Other singlet molecules are restricted and untested. r²SCAN has no exact exchange, and usually puts barriers too low. Spin–orbit coupling is left out, but for the levels of free O, OH and halogen atoms, which are from separate first-order PBE0 runs in our DFT code.", "CCSD(T)": "On restricted Hartree–Fock orbitals with a frozen core, in def2-TZVPP, plus MP2's change on going to def2-QZVPP. It isn't extrapolated to a complete basis. Transition metals' outer s and p shells, and the d shells of Ga to Br and In to I, are correlated in these valence bases with no counterpoise correction, which overbinds their saddles and complexes (by up to 26 kJ/mol, or 39%, in a few tests in MP2).", "thermal_terms": "Ideal gases at 1 bar, of rigid rotors with unscaled harmonic vibrations, each in one conformer. The entropy of modes under about 100 cm⁻¹ is damped by Grimme's formula. All the methods share these terms."}, "known_errors": ["Against measurements on small molecules, ωB97M-V missed three of our five marks. Its reaction enthalpies are off by 7 kJ/mol on average (8%) in 27 cases with no transition metal, which passed, and by 20 (24%) in 14 with one, which missed. Its 16 rates of abstraction are off threefold on average, which passed. Its 12 other rates are off twentyfold, and their changes between like cases by 106%, which missed. The worst are its only two of transition metals: Ti(NMe2)4 with NH3 is ten million times too slow, for no known reason, and Fe(CO)4 with H2, which changes spin, 20,000 times too fast. Its 20 activation energies are off by 7 kJ/mol (42%), which missed. In that order CCSD(T), which lacks that Ti case, is off by 6%, 16%, elevenfold, eightfold and 21%. Four more cases have no calculated rate. Nearly all the rates are of silanes and germanes, and none is of Mo, W, Ru, Rh or Ir, nor of an exchange between centres, a silylation, an addition to an oxo or a transfer of O.", "In 47 random cases with a rate, most of them small, a separate search from other random starts gave one over ten times higher in 1 (2%), by 300,000 times, and over ten times lower in 2.", "DFT refines only the potential's lowest saddle for a stage, unless that fails. "], "molecules": {"Rh(CH2CHCH2)(CO)2": {"spin": "singlet", "reacting_bonds": ["Rh–C 2.17 Å, order 0.55; summed over that group's 3 donor atoms, 1.51"], "charges_e": ["Rh +0.16"], "dipole_D": 2.03, "symmetry_number": 1}, "Zn(C2H5)2": {"spin": "singlet", "reacting_bonds": ["Zn–C 1.96 Å, order 0.97"], "charges_e": ["Zn +0.48"], "dipole_D": 0.13, "symmetry_number": 2}, "Rh(C2H5)(CO)2": {"spin": "singlet", "reacting_bonds": ["Rh–C 2.05 Å, order 0.75"], "charges_e": ["Rh +0.14"], "dipole_D": 2.65, "symmetry_number": 1}, "Zn(CH2CHCH2)(C2H5)": {"spin": "singlet", "reacting_bonds": ["Zn–C 1.96 Å, order 0.91; summed over that group's 3 donor atoms, 1.02"], "charges_e": ["Zn +0.49"], "dipole_D": 0.84, "symmetry_number": 1}}, "reaction_enthalpy_at_298_K_kJ_mol": {"ωB97M-V": 93.9, "PW6B95-D3(BJ)": 92.5, "PBE0-D3(BJ)": 92.5, "r²SCAN-D4": 93.0, "CCSD(T)": 94.0, "range": "1.5 kJ/mol, 2% of their mean size", "signs": "agree"}, "of_which_zero_point_kJ_mol": -4.5, "reaction_entropy_at_298_K_J_mol_K": 13.8, "ωB97M-V_reaction_free_energy_at_1_bar_kJ_mol": {"100 °C": 88.9, "200 °C": 87.6, "300 °C": 86.4, "400 °C": 85.2}, "paths": [{"whole_spin": "singlet", "tries": 216, "path": "The lowest found, which DFT didn't confirm whole, so it has no rate. A lower one may exist.", "stages": [{"no_saddle_in_DFT": "The potential has one between the reactants' complex and the products' complex. DFT converged no saddle from it.", "electronic_energy_of_the_potentials_saddle_over_the_free_reactants_kJ_mol": {"ωB97M-V": 12.6, "PW6B95-D3(BJ)": 12.8, "PBE0-D3(BJ)": 9.3, "r²SCAN-D4": 0.2, "range": "12.6 kJ/mol, 144% of their mean size", "signs": "too near zero to tell"}}], "lowest_complexes_found": [{"what": "the reactants' complex", "enthalpy_over_the_free_reactants_at_298_K_kJ_mol": {"ωB97M-V": -30.7, "PW6B95-D3(BJ)": -32.5, "PBE0-D3(BJ)": -30.1, "r²SCAN-D4": -35.9, "range": "5.8 kJ/mol, 18% of their mean size", "signs": "agree"}, "entropy_at_298_K_J_mol_K": -185.9, "parting": ["Rh–C 2.17 Å, order 0.57; summed over that group's 3 donor atoms, 1.60", "Zn–C 1.97 Å, order 0.97"], "forming": ["Rh–C 3.68 Å, order 0.00", "Zn–C 3.32 Å, order 0.00"], "other_bonds_between_the_two": ["Rh–Zn 2.78 Å, order 0.14"], "charge_on_the_first_reactants_atoms_e": 0.14}]}], "run_times": ["search over shapes, conformers and spins, with the learned potential OrbMol-v2, 4 runs (12 to 16 atoms): 30 to 55 s each on 4 vCPUs (AMD EPYC, Intel Xeon).", "ωB97X-D3(BJ) relaxations and vibrations, and single points in four functionals, in PySCF, 4 runs (12 to 16 atoms): 303 to 844 s each on 8 vCPUs (AMD EPYC, Intel Xeon).", "search for a reaction's path, with the learned potential OrbMol-v2, 2 runs (28 atoms): 2,012 to 2,338 s each on 16 vCPUs (AMD EPYC).", "ωB97X-D3(BJ) saddle search and vibrations, and single points in four functionals, in PySCF (28 atoms): 17,518 s on 16 vCPUs (AMD EPYC).", "ωB97X-D3(BJ) relaxation of a complex, its vibrations, and single points in four functionals, in PySCF (28 atoms): 6,589 s on 16 vCPUs (AMD EPYC).", "CCSD(T) in a triple-zeta basis, and MP2 in that and a quadruple-zeta one, in PySCF, 4 runs (12 to 16 atoms): 1,313 to 2,794 s each on 16 vCPUs (AMD EPYC, Intel Xeon)."]}